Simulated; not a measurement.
{"reaction": "Al(CH3CH(CH3)O)(CH3)2 + SiCl(OSiH3)3 → Al(CH3)2Cl + Si(OSiH3)3(OCH(CH3)2)", "site": "SiCl(OSiH3)3 stands for a chloride. The surface is silica.", "what": "Exchange. It breaks Al–O and Si–Cl, and makes Al–Cl and Si–O.", "abbreviations": {"CH3CH(CH3)O": "isopropoxide"}, "about": "In area-selective deposition, unwanted growth often starts at a few sites or flaws of the surface that should stay bare. This is one first reaction at such a site, of a precursor, a fragment of one, an inhibitor, a co-reactant or a by-product. The second reactant is a small molecule that stands for one site of a surface, and its other groups only cap the bonds that would go on into the solid. It's free in the gas, so it lacks the solid's stiffness, crowding and neighbouring sites, and a cap that bends round and binds can set a value or a trend. Each molecule is taken as a monomer, though some dimerise, as many of Al's do. The entropies and rates are those of two free molecules, so they don't give a chance of sticking to a surface. The reaction was listed by rule, so the same pair may react faster in another way, and its molecules may never have been made. A complex may be held by a cap, and needn't be the lowest. Formulas show which atoms were joined at the start, and no multiple bonds.", "method": {"program": "PySCF 2.15.1, in Gaussian basis sets with density fitting. Elements beyond Kr have scalar-relativistic core potentials, and lighter ones no relativity.", "search": "The learned potential OrbMol-v2 searched each molecule's shapes, conformers and spins. It sought the path from random guesses with the bonds half made, and by drawing the free molecules together, and followed each saddle down on both sides. Isomers of one complex are taken to interconvert freely.", "structures": "The lowest few forms of each molecule and the lowest path's saddles were relaxed in ωB97X-D3(BJ), in def2-TZVP with def2-SVP on C and H. So were that path's intermediates, and the reactants' complex and the deepest one where the potential binds them by over 34 kJ/mol, in one whole spin. That functional also gave the harmonic vibrations (by finite differences), the dipoles, the Mayer bond orders and the Hirshfeld charges, whose free atoms are spherical, spin-restricted Hartree–Fock ones.", "energies": "Single points on those structures in def2-TZVPD, with no counterpoise correction. ωB97M-V is the main method, and each molecule has the spin that is lowest in it. Open shells are unrestricted, and so is a singlet saddle, pair's complex or molecule with a partly filled d shell, where ωB97X-D3(BJ) finds that lower. Those states were tested for stability only in that functional, from which the others start. The d⁰ molecules of Cr, Ru and Os were tested too, unless a doubt says otherwise, but are taken as open shells only where all four functionals prefer that by 8 kJ/mol or more, since exact exchange favours it. Other singlet molecules are restricted and untested. r²SCAN has no exact exchange, and usually puts barriers too low. Spin–orbit coupling is left out, but for the levels of free O, OH and halogen atoms, which are from separate first-order PBE0 runs in our DFT code.", "thermal_terms": "Ideal gases at 1 bar, of rigid rotors with unscaled harmonic vibrations, each in one conformer. The entropy of modes under about 100 cm⁻¹ is damped by Grimme's formula. All the methods share these terms.", "rates": "Transition-state theory from the free reactants over each saddle, with Eckart's tunnelling. That is in series with their meeting, as hard spheres 5 Å across, and with the products' parting, by detailed balance with such a meeting (or for a single product, with its falling apart at kT/h). They're forward rates, in the limit of high pressure, with any complex in a steady state. An error of 10 kJ/mol changes one eightfold at 300 °C. The shared entropies' error can be tenfold too, and isn't in the spread."}, "known_errors": ["Against measurements on small molecules, ωB97M-V missed three of our five marks. Its reaction enthalpies are off by 7 kJ/mol on average (8%) in 27 cases with no transition metal, which passed, and by 20 (24%) in 14 with one, which missed. Its 16 rates of abstraction are off threefold on average, which passed. Its 12 other rates are off twentyfold, and their changes between like cases by 106%, which missed. The worst are its only two of transition metals: Ti(NMe2)4 with NH3 is ten million times too slow, for no known reason, and Fe(CO)4 with H2, which changes spin, 20,000 times too fast. Its 20 activation energies are off by 7 kJ/mol (42%), which missed. In that order CCSD(T), which lacks that Ti case, is off by 6%, 16%, elevenfold, eightfold and 21%. Four more cases have no calculated rate. Nearly all the rates are of silanes and germanes, and none is of Mo, W, Ru, Rh or Ir, nor of an exchange between centres, a silylation, an addition to an oxo or a transfer of O.", "In 47 random cases with a rate, most of them small, a separate search from other random starts gave one over ten times higher in 1 (2%), by 300,000 times, and over ten times lower in 2.", "DFT refines only the potential's lowest saddle for a stage, unless that fails. ", "No site's model was checked against a measurement on a surface. So a small difference between two sites may be chance."], "molecules": {"Al(CH3CH(CH3)O)(CH3)2": {"spin": "singlet", "reacting_bonds": ["Al–O 1.70 Å, order 1.14"], "charges_e": ["Al +0.61"], "dipole_D": 0.99, "symmetry_number": 1}, "SiCl(OSiH3)3": {"spin": "singlet", "reacting_bonds": ["Si–Cl 2.06 Å, order 1.12"], "charges_e": ["Si +0.57"], "dipole_D": 0.12, "symmetry_number": 3}, "Al(CH3)2Cl": {"spin": "singlet", "reacting_bonds": ["Al–Cl 2.11 Å, order 1.14"], "charges_e": ["Al +0.58"], "dipole_D": 2.18, "symmetry_number": 2}, "Si(OSiH3)3(OCH(CH3)2)": {"spin": "singlet", "reacting_bonds": ["Si–O 1.62 Å, order 1.22"], "charges_e": ["Si +0.60"], "dipole_D": 1.75, "symmetry_number": 1}}, "reaction_enthalpy_at_298_K_kJ_mol": {"ωB97M-V": -50.4, "PW6B95-D3(BJ)": -50.6, "PBE0-D3(BJ)": -49.6, "r²SCAN-D4": -49.3, "range": "1.3 kJ/mol, 3% of their mean size", "signs": "agree"}, "of_which_zero_point_kJ_mol": 2.0, "reaction_entropy_at_298_K_J_mol_K": -20.6, "ωB97M-V_reaction_free_energy_at_1_bar_kJ_mol": {"100 °C": -43.0, "200 °C": -41.4, "300 °C": -39.8, "400 °C": -38.3}, "paths": [{"whole_spin": "singlet", "tries": 260, "path": "The lowest found. A lower one may exist.", "stages": [{"saddle_between": "the reactants' complex and the products' complex, by descents on the potential, whose saddle is like this one", "imaginary_mode_cm-1": "102i", "enthalpy_over_the_free_reactants_at_298_K_kJ_mol": {"ωB97M-V": -37.0, "PW6B95-D3(BJ)": -39.9, "PBE0-D3(BJ)": -33.0, "r²SCAN-D4": -31.2, "range": "8.7 kJ/mol, 25% of their mean size", "signs": "agree"}, "of_which_zero_point_kJ_mol": 9.6, "entropy_at_298_K_J_mol_K": -258.0, "parting": ["Al–O 1.77 Å, order 0.79", "Si–Cl 2.13 Å, order 0.89"], "forming": ["Al–Cl 2.44 Å, order 0.41", "Si–O 2.40 Å, order 0.20"], "charge_on_the_first_reactants_atoms_e": -0.07, "structure_Å": "Al 0.00 0.00 0.00; C -1.53 -0.34 1.16; H -2.47 0.05 0.72; H -1.40 0.17 2.13; H -1.68 -1.41 1.36; C 0.87 1.75 -0.01; H 0.41 2.45 -0.72; H 0.79 2.22 0.99; H 1.95 1.69 -0.25; C -0.88 0.17 -3.21; H -1.81 -0.39 -3.05; H -0.93 1.10 -2.63; H -0.81 0.44 -4.27; C 0.32 -0.66 -2.77; H 0.35 -1.59 -3.36; C 1.64 0.07 -2.99; H 1.82 0.22 -4.07; H 2.48 -0.50 -2.58; H 1.63 1.06 -2.51; O 0.15 -1.06 -1.41; Si -1.71 -3.21 -1.39; H -2.51 -2.03 -0.98; H -2.54 -4.43 -1.21; H -1.32 -3.10 -2.81; O -0.39 -3.45 -0.43; Si 1.16 -3.02 -0.47; Cl 1.66 -1.51 0.95; O 1.97 -2.93 -1.87; Si 3.28 -3.79 -2.40; H 3.59 -3.27 -3.75; H 2.95 -5.24 -2.49; H 4.43 -3.59 -1.50; O 1.92 -4.25 0.30; Si 1.37 -5.41 1.34; H 0.61 -4.78 2.45; H 2.56 -6.12 1.89; H 0.50 -6.37 0.63"}], "lowest_complexes_found": [{"what": "the products' complex", "enthalpy_over_the_free_reactants_at_298_K_kJ_mol": {"ωB97M-V": -152.7, "PW6B95-D3(BJ)": -155.6, "PBE0-D3(BJ)": -147.9, "r²SCAN-D4": -145.8, "range": "9.8 kJ/mol, 7% of their mean size", "signs": "agree"}, "entropy_at_298_K_J_mol_K": -244.8, "parting": ["Al–O 1.96 Å, order 0.46", "Si–Cl 3.35 Å, order 0.08"], "forming": ["Al–Cl 2.18 Å, order 0.90", "Si–O 1.68 Å, order 0.94"], "charge_on_the_first_reactants_atoms_e": 0.09}, {"what": "the reactants' complex", "enthalpy_over_the_free_reactants_at_298_K_kJ_mol": {"ωB97M-V": -106.4, "PW6B95-D3(BJ)": -110.0, "PBE0-D3(BJ)": -105.0, "r²SCAN-D4": -100.3, "range": "9.7 kJ/mol, 9% of their mean size", "signs": "agree"}, "entropy_at_298_K_J_mol_K": -257.8, "parting": ["Al–O 1.84 Å, order 0.63", "Si–Cl 2.09 Å, order 1.06"], "forming": ["Al–Cl 4.05 Å, order 0.00", "Si–O 1.82 Å, order 0.76"], "other_bonds_between_the_two": ["Al–O 1.88 Å, order 0.57"], "charge_on_the_first_reactants_atoms_e": 0.09}]}], "rates": {"°C": [100, 200, 300, 400], "log10_rate_constant_cm3_per_molecule_and_s": {"ωB97M-V": [-14.5, -15.2, -15.6, -15.8], "PW6B95-D3(BJ)": [-14.1, -14.9, -15.3, -15.6], "PBE0-D3(BJ)": [-15.1, -15.6, -16.0, -16.1], "r²SCAN-D4": [-15.3, -15.8, -16.1, -16.3], "range": [1.2, 0.9, 0.8, 0.7]}, "ωB97M-V_log10_chance_per_collision": [-4.9, -5.7, -6.1, -6.3], "ωB97M-V_limited_at_300_°C_by": "a saddle", "ωB97M-V_tunnelling_factor_at_the_highest_saddle": [1.0, 1.0, 1.0, 1.0]}, "doubts": ["Some of these results are doubtful; see the notes after them."], "notes_on_the_results": {"doubts": ["Its highest saddle lies below the free reactants in electronic energy, where transition-state theory overstates the rate. No barrier was sought on the way into the complex before it."]}, "run_times": ["search over shapes, conformers and spins, with the learned potential OrbMol-v2, 3 runs (10 to 20 atoms): 28 to 70 s each on 4 vCPUs (AMD EPYC, Intel Xeon).", "ωB97X-D3(BJ) relaxations and vibrations, and single points in four functionals, in PySCF (20 atoms): 726 s on 8 vCPUs (AMD EPYC).", "ωB97X-D3(BJ) relaxations and vibrations, and single points in four functionals, in PySCF, 2 runs (17 to 27 atoms): 846 to 3,395 s each on 16 vCPUs (AMD EPYC).", "ωB97X-D3(BJ) relaxations and vibrations, and single points in four functionals, in PySCF (10 atoms): 141 s on 4 vCPUs (AMD EPYC).", "search over shapes, conformers and spins, with the learned potential OrbMol-v2 (27 atoms): 177 s on 16 vCPUs (AMD EPYC).", "search for a reaction's path, with the learned potential OrbMol-v2, 2 runs (37 atoms): 2,896 to 2,956 s each on 16 vCPUs (AMD EPYC).", "ωB97X-D3(BJ) saddle search and vibrations, and single points in four functionals, in PySCF (37 atoms): 5,930 s on 32 vCPUs (AMD EPYC).", "ωB97X-D3(BJ) relaxation of a complex, its vibrations, and single points in four functionals, in PySCF, 2 runs (37 atoms): 6,696 to 10,337 s each on 32 vCPUs (AMD EPYC, Intel Xeon)."]}